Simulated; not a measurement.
{"material": "amorphous Si₄₀La₃₇Al₂₃ oxynitride with 20% N", "family": "silicate, aluminate and oxynitride glasses", "design": {"Al": 23, "Mg": 0, "Sr": 0, "La": 37, "Y": 0, "Sc": 0, "Ta": 0, "Ti": 0, "nitrogen": 20}, "nominal_atomic_percent": {"Si": 15.71, "La": 14.54, "Al": 9.04, "O": 48.57, "N": 12.14}, "method": "One small cell of this glass, which a learned potential quenched from the melt. r²SCAN in the DFT code relaxed the atoms without spin, in a cell whose volume the potential had set, and HSE06 was run on the result. A gap lies between a cell's highest filled and lowest empty levels at Γ, so tail and defect states count. The formation energy is from the elements' crystals and O₂ and N₂ molecules, with no correction. The quench is many orders of magnitude faster than any real melt's, and the glass has no hydrogen or pores, so a deposited film may be denser or lighter. This composition may crystallise, unmix or lose nitrogen when it is really melted.", "check_against_measurements": "None of these values has been checked against measurements.", "atoms_in_the_cell": {"Al": 7, "La": 11, "N": 10, "O": 38, "Si": 13}, "shows_crystalline_order": false, "formation_energy_ev_per_atom": -2.869, "r2scan_gap_ev": 3.266, "hse06_gap_ev": 4.287, "relaxation": {"converged": true, "steps": 8, "energy_change_ev": -0.118, "largest_force_left_ev_per_angstrom": 0.053}, "structure_from_the_learned_potential": {"cubic_cell_side_angstrom": 10.348, "positions_angstrom": {"Al": [[9.109, 0.568, 3.223], [2.596, 9.65, 9.43], [7.07, 2.621, 2.689], [7.533, 3.73, 9.825], [2.36, 0.649, 6.267], [0.284, 3.24, 6.385], [3.16, 4.179, 0.007]], "La": [[7.553, 4.415, 5.785], [0.476, 7.46, 1.071], [4.09, 3.081, 4.061], [5.86, 0.873, 10.02], [10.128, 10.224, 8.722], [7.507, 8.205, 5.997], [7.122, 5.889, 2.081], [1.011, 6.631, 7.475], [5.324, 7.253, 8.677], [0.439, 3.344, 2.757], [3.161, 7.992, 3.996]], "N": [[10.036, 5.988, 9.546], [10.252, 4.434, 5.036], [0.578, 7.275, 4.748], [4.709, 3.83, 6.468], [7.626, 10.292, 2.312], [6.801, 3.047, 8.209], [4.816, 1.292, 8.0], [7.242, 5.531, 9.914], [4.232, 9.057, 9.947], [4.894, 7.142, 1.84]], "O": [[2.312, 6.57, 2.273], [1.696, 9.595, 5.347], [5.852, 1.516, 3.392], [6.035, 9.172, 4.326], [3.879, 5.604, 4.63], [5.888, 6.273, 6.367], [9.275, 3.324, 9.875], [4.039, 0.6, 5.584], [2.515, 1.808, 2.582], [5.55, 9.14, 7.079], [7.886, 0.646, 8.637], [8.672, 2.304, 3.351], [9.061, 2.319, 6.792], [2.043, 9.332, 2.451], [1.539, 2.137, 5.829], [1.403, 3.958, 0.153], [8.295, 6.326, 4.52], [9.949, 5.547, 2.642], [9.44, 9.749, 4.497], [4.285, 3.425, 9.306], [3.367, 5.967, 10.192], [6.911, 2.842, 0.929], [3.796, 4.423, 1.719], [6.483, 4.075, 3.51], [1.855, 0.432, 0.268], [3.411, 6.346, 7.164], [9.953, 8.727, 6.795], [6.59, 8.756, 0.463], [0.732, 4.076, 7.928], [8.505, 7.686, 1.951], [4.927, 9.905, 2.067], [6.785, 1.008, 6.251], [0.188, 0.894, 2.274], [1.349, 8.352, 9.269], [7.759, 7.722, 8.456], [8.678, 5.7, 7.324], [9.283, 9.385, 0.298], [2.103, 0.164, 7.935]], "Si": [[4.978, 8.628, 1.031], [4.415, 5.495, 6.17], [3.63, 6.074, 1.484], [8.402, 6.258, 8.869], [6.131, 10.257, 3.161], [5.257, 0.35, 6.684], [0.147, 4.314, 9.466], [7.665, 1.748, 7.466], [5.036, 2.976, 7.91], [0.232, 8.86, 5.264], [9.921, 5.939, 4.284], [8.036, 9.041, 1.237], [1.755, 0.494, 1.91]]}}, "structure_relaxed_by_dft": {"cubic_cell_side_angstrom": 10.348, "positions_angstrom": {"Al": [[9.132, 0.541, 3.2], [2.615, 9.689, 9.41], [7.097, 2.59, 2.691], [7.527, 3.726, 9.826], [2.344, 0.661, 6.239], [0.282, 3.25, 6.403], [3.136, 4.221, 10.333]], "La": [[7.549, 4.405, 5.802], [0.48, 7.418, 1.073], [4.138, 3.075, 4.071], [5.895, 0.853, 10.014], [10.148, 10.262, 8.746], [7.498, 8.201, 6.022], [7.07, 5.873, 2.074], [1.001, 6.658, 7.506], [5.297, 7.184, 8.691], [0.46, 3.319, 2.877], [3.126, 7.992, 4.004]], "N": [[10.014, 5.989, 9.545], [10.25, 4.451, 5.063], [0.579, 7.276, 4.755], [4.733, 3.825, 6.444], [7.637, 10.287, 2.288], [6.796, 3.032, 8.229], [4.773, 1.31, 8.045], [7.214, 5.536, 9.924], [4.236, 9.071, 9.936], [4.884, 7.147, 1.813]], "O": [[2.313, 6.545, 2.324], [1.696, 9.601, 5.316], [5.877, 1.492, 3.404], [6.041, 9.151, 4.312], [3.894, 5.581, 4.611], [5.891, 6.274, 6.358], [9.268, 3.32, 9.832], [4.034, 0.654, 5.595], [2.549, 1.79, 2.606], [5.515, 9.174, 7.09], [7.88, 0.59, 8.568], [8.686, 2.263, 3.386], [9.063, 2.318, 6.814], [2.076, 9.324, 2.392], [1.502, 2.137, 5.795], [1.392, 3.972, 0.156], [8.289, 6.327, 4.526], [9.963, 5.518, 2.669], [9.431, 9.727, 4.485], [4.301, 3.562, 9.267], [3.281, 6.021, 10.205], [6.932, 2.838, 0.941], [3.814, 4.444, 1.689], [6.492, 4.038, 3.514], [1.9, 0.483, 0.258], [3.418, 6.329, 7.15], [9.972, 8.757, 6.802], [6.596, 8.735, 0.446], [0.746, 4.078, 7.938], [8.499, 7.657, 1.958], [4.947, 9.913, 2.051], [6.735, 1.072, 6.24], [0.227, 0.878, 2.282], [1.353, 8.383, 9.29], [7.743, 7.708, 8.443], [8.669, 5.656, 7.35], [9.3, 9.355, 0.309], [2.088, 0.156, 7.9]], "Si": [[4.982, 8.635, 1.016], [4.423, 5.49, 6.147], [3.609, 6.085, 1.482], [8.38, 6.246, 8.873], [6.145, 10.238, 3.153], [5.23, 0.384, 6.711], [0.143, 4.313, 9.466], [7.663, 1.749, 7.455], [5.035, 2.998, 7.914], [0.233, 8.865, 5.262], [9.914, 5.949, 4.292], [8.033, 9.014, 1.234], [1.792, 0.502, 1.898]]}}, "run_times": ["a learned potential's quench at 7 K/ps in LAMMPS, 4 melts to a run, 4 runs (400 to 402 atoms): 2,925 to 2,996 s each on 4 vCPUs (Intel Xeon).", "a learned potential's quench of 6 small cells in LAMMPS (79 atoms): 263 s on 4 vCPUs (AMD EPYC).", "r²SCAN relaxation, 6 runs (79 to 81 atoms): 41 to 109 s each on 16 vCPUs (Intel Xeon).", "r²SCAN single point, 6 runs (79 to 81 atoms): 5 to 13 s each on 16 vCPUs (Intel Xeon).", "HSE06 single point, 6 runs (79 to 81 atoms): 21 to 38 s each on 16 vCPUs (Intel Xeon)."]}